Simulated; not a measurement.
{"material": "P2₁/m HfSe₃(101) on I4/mmm Pr₂O₂Te(101)", "family": "junctions of semiconductors and insulators", "design": {"substrate": "Pr2O2Te", "film": "HfSe3", "fit": 1}, "method": "One abrupt interface between two stoichiometric slabs in vacuum, at 0 K, with the film strained to the substrate. Indices are on the axes of each space group's standard setting. Each crystal was relaxed beforehand in r²SCAN+rVV10 in VASP. The learned potential PET-MAD ranked its faces and endings, and with D3 chose the arrangement, and but for magnetic metals and some other magnets set the film's thinning and inner displacements and each slab's far face, which DFT holds as they are. r²SCAN+rVV10 in our DFT code (PAW, 480 eV, dipole correction) relaxed up to 6 Å on each side of the interface, and the same atoms of each slab alone, for up to three pairs of endings. The values are those of the pair with the highest work of separation less the cost of its two cuts, which is the potential's less what the bare slabs gain in DFT. Band edges are those of the unstrained bulk crystals in HSE06, plus any spin–orbit shift from r²SCAN in VASP, lined up by the atoms' potentials in each slab's middle, and followed to the interface along any field there.", "check_against_measurements": {"summary": "The valence offsets were compared with published measurements on 103 pairs, whatever face was measured, and the conduction offsets on 40, many of them derived from measured gaps. They were 0.91 and 0.93 eV off (root mean square). Half of the valence offsets were within 0.38 eV, but 19 missed by over 1 eV, and the worst by 3.9 eV. Sorted afterwards, those with a face that is said to be made neutral by a partly filled plane, or with a warning of a field, did no better than predicting no change, and those with a gap of over 6 eV were about 1.2 eV off. The work and the dipole are unchecked. About a fifth of the library was added after this comparison: most of its magnets, ordered alloys and semimetals, every crystal of over 24 atoms, and those with Pr, Nd or a noble gas.", "properties": {"valence offset": {"bar": "missed, with a mean error in a change of 0.92 eV, against a bar of 0.35 and 1.76 for predicting no change", "least_change_taken_as_resolved": "0.95 eV"}, "conduction offset": {"bar": "missed, with a mean error in a change of 0.70 eV, against a bar of 0.35 and 1.42 for predicting no change", "least_change_taken_as_resolved": "0.95 eV"}}}, "warnings": ["The 4f electrons of Pr are held in the core, as for a trivalent atom, by pslibrary's PAW files with an added f projector that was set by agreement with VASP.", "In real Pr₂O₂Te, 4f levels can lie inside this gap, which may then be narrower, and neither code has them.", "Nothing tests how far the two crystals would react in time, or whether this interface could be grown. Other faces, endings or oxygen contents can give very different values."], "caution": "Some of these results are doubtful; see the notes after them.", "substrate": {"formula": "Pr2O2Te", "space_group": "I4/mmm", "lattice_lengths_A": [4.078, 4.078, 12.969], "face": "(101)", "cells_in_the_ending": 1, "outer_planes_before_relaxing": "Pr, O at 0.4 Å, Te at 1.3 Å, O at 2.3 Å", "on_the_relaxed_bare_face": "each element's outermost atom lies at a depth of 0.0 Å for Pr, 0.1 Å for O and 1.1 Å for Te", "hse06_gap_eV": 2.25, "r2scan_rvv10_gap_without_spin_orbit_coupling_eV": 2.06, "spin_orbit_coupling_included": true, "bare_ionisation_energy_eV": 3.15, "bare_electron_affinity_eV": 0.9}, "film": {"formula": "HfSe3", "space_group": "P2_1/m", "lattice_lengths_A": [5.377, 3.723, 9.495], "face": "(101)", "cells_in_the_ending": 1, "outer_planes_before_relaxing": "Se₂, HfSe at 1.4 Å, HfSe at 1.9 Å", "on_the_relaxed_bare_face": "each element's outermost atom lies at a depth of 0.0 Å for Se and 1.5 Å for Hf", "note": "The lattice lengths are the unstrained crystal's, and the bare levels the strained film's.", "hse06_gap_eV": 0.83, "r2scan_rvv10_gap_without_spin_orbit_coupling_eV": 0.45, "spin_orbit_coupling_included": true, "bare_ionisation_energy_eV": 5.39, "bare_electron_affinity_eV": 4.56}, "fit": "2 cells of HfSe₃(101) on 3 of Pr₂O₂Te(101), with [010] along [1-1-1], in 83.2 Å² and 155 atoms; the film is strained by +1.9% and −4.7% in the plane and +0.5% along its normal", "values": {"valence_offset_eV": -0.2, "conduction_offset_eV": -1.62, "work_of_separation_J_per_m2": 0.57, "shortest_distance_across_A": 3.03, "interface_dipole_eV": 2.04, "alignment": "staggered (type II), with the lower conduction edge in HfSe₃ and the higher valence edge in Pr₂O₂Te"}, "standard_errors": {}, "definitions": {"valence_offset_eV": "The film's valence edge less the substrate's.", "conduction_offset_eV": "The film's conduction edge less the substrate's.", "work_of_separation_J_per_m2": "The energy to part the interface into two relaxed slabs, with the film still strained.", "shortest_distance_across_A": "The shortest distance between an atom of the substrate and one of the film.", "interface_dipole_eV": "How far joining raises the film's levels against the substrate's, from where a common vacuum level puts them."}, "search": ["the learned potential PET-MAD, with D3's dispersion, relaxed 32 placings of 2 pairs of endings, and has a work of separation of 0.70 J/m² for this one", "Pr₂O₂Te ends, before relaxing and in one cell of its face, in Pr, O at 0.4 Å, Te at 1.3 Å, O at 2.3 Å", "HfSe₃ ends, before relaxing and in one cell of its face, in Se₂, HfSe at 1.4 Å, HfSe at 1.9 Å", "the potential has no spin, and was given La in place of Pr"], "other_endings": ["in the same DFT with HfSe₃ ending in Se, HfSe at 1.9 Å (the cut goes through a plane of Se₂, and leaves it partly filled, with Se), which ranks 0.26 J/m² behind: valence offset −0.23 eV, conduction offset −1.65 eV, dipole +1.89 eV and work of separation 0.35 J/m², with a bare ionisation energy of 5.27 eV for HfSe₃ and Se–Pr nearest across (its joined cell's furthest atom, of Se, moved 1.44 Å; less sure, for a field in a slab, next to no gap in the joined cell and a rearranged joined cell)"], "bonding": "shortest distance across 3.03 Å (Se–Pr, the film's atom first); contacts within 1.17 times their covalent radii and 0.7 Å of both atoms' shortest: Se–Pr 7.2 per nm² at 3.03–3.73 Å", "structure": {"cell_A": [[2.039, 6.798, 0.0], [-12.235, 0.0, 0.0], [0.0, 0.0, 56.0]], "symbols": "Pr O Te O Pr Pr O Te O Pr Pr O Te O Pr Pr O Te O Pr Pr O Te O Pr Pr O Te O Pr Pr O Te O Pr Pr O Te O Pr Pr O Te O Pr Pr O Te O Pr Pr O Te O Pr Pr O Te O Pr Pr O Te O Pr Pr O Te O Pr Pr O Te O Pr Se Se Se Hf Hf Se Se Se Se Se Se Hf Hf Se Se Se Se Se Se Hf Hf Se Se Se Se Se Se Hf Hf Se Se Se Se Se Se Hf Hf Se Se Se Se Se Se Hf Hf Se Se Se Se Se Se Hf Hf Se Se Se Se Se Se Hf Hf Se Se Se Se Se Se Hf Hf Se Se Se Se Se Se Hf Hf Se Se Se", "substrate_atoms": 75, "positions_from_the_learned_potential_A": [[-8.16, 0.41, 7.23], [-6.12, 1.42, 7.37], [-8.16, 4.77, 8.3], [-8.16, 1.12, 9.34], [-6.12, 2.3, 9.6], [-6.12, 6.18, 10.98], [-6.12, 0.57, 11.28], [-8.16, 3.67, 12.28], [-6.12, 6.76, 13.25], [-6.12, 1.09, 13.6], [-6.12, 5.02, 14.84], [-8.16, 6.15, 15.2], [-8.16, 2.45, 16.17], [-6.12, 5.54, 17.14], [-8.16, 6.67, 17.5], [-6.12, 3.8, 18.73], [-8.16, 4.93, 19.09], [-8.16, 1.22, 20.06], [-6.12, 4.31, 21.03], [-8.15, 5.48, 21.41], [-6.12, 2.62, 22.8], [-8.15, 3.78, 23.02], [-8.15, 0.08, 23.9], [-6.1, 3.48, 24.95], [-8.13, 4.47, 25.28], [-4.08, 0.41, 7.23], [-2.04, 1.42, 7.37], [-4.08, 4.77, 8.3], [-4.08, 1.12, 9.34], [-2.04, 2.3, 9.6], [-2.04, 6.18, 10.98], [-2.04, 0.57, 11.28], [-4.08, 3.67, 12.28], [-2.04, 6.76, 13.25], [-2.04, 1.09, 13.6], [-2.04, 5.02, 14.84], [-4.08, 6.15, 15.2], [-4.08, 2.45, 16.17], [-2.04, 5.54, 17.14], [-4.08, 6.67, 17.5], [-2.04, 3.8, 18.73], [-4.08, 4.93, 19.09], [-4.08, 1.22, 20.06], [-2.03, 4.32, 21.03], [-4.08, 5.48, 21.39], [-2.04, 2.6, 22.78], [-4.07, 3.76, 22.96], [-4.07, 0.11, 24.04], [-2.05, 3.44, 24.94], [-4.07, 4.5, 25.2], [-0.0, 0.41, 7.23], [-10.2, 1.42, 7.37], [0.0, 4.77, 8.3], [0.0, 1.12, 9.34], [-10.2, 2.3, 9.6], [-10.2, 6.18, 10.98], [-10.2, 0.57, 11.28], [0.0, 3.67, 12.28], [-10.2, 6.76, 13.25], [-10.2, 1.09, 13.6], [-10.2, 5.02, 14.84], [0.0, 6.15, 15.2], [0.0, 2.45, 16.17], [-10.2, 5.54, 17.14], [0.0, 6.67, 17.5], [-10.2, 3.8, 18.73], [0.0, 4.93, 19.09], [0.0, 1.22, 20.06], [-10.2, 4.32, 21.04], [0.0, 5.48, 21.4], [-10.18, 2.62, 22.82], [-0.01, 3.77, 23.01], [0.0, 0.08, 23.97], [-10.2, 3.48, 24.95], [-0.03, 4.43, 25.23], [-6.92, 2.62, 48.77], [-9.26, 5.17, 48.55], [-1.36, 2.77, 47.55], [1.12, 3.88, 47.23], [-7.01, 4.5, 46.85], [-5.56, 2.21, 46.88], [-9.04, 3.26, 45.6], [0.69, 5.86, 45.44], [-3.84, 1.67, 44.28], [-6.22, 4.26, 44.04], [-9.77, 5.3, 42.91], [-8.32, 3.05, 42.9], [-3.97, 3.57, 42.36], [-2.53, 1.31, 42.34], [-6.06, 2.36, 41.22], [-8.45, 4.96, 40.97], [0.19, 4.15, 39.87], [-3.22, 3.35, 39.61], [-6.76, 4.38, 38.49], [-5.31, 2.14, 38.47], [0.06, 6.06, 37.94], [-10.73, 3.8, 37.92], [-3.05, 1.44, 36.8], [-5.44, 4.05, 36.55], [-9.03, 3.23, 35.45], [0.81, 5.83, 35.19], [-3.74, 3.47, 34.07], [-2.3, 1.23, 34.05], [-9.16, 5.14, 33.52], [-7.72, 2.88, 33.5], [0.96, 3.93, 32.37], [-2.43, 3.13, 32.14], [-5.81, 2.27, 30.92], [-8.46, 4.94, 30.81], [0.28, 5.95, 29.62], [-10.48, 3.7, 29.62], [-6.16, 4.34, 29.25], [-4.83, 1.95, 28.79], [-8.19, 3.0, 28.03], [1.61, 5.7, 27.68], [-5.9, 6.02, 48.77], [-10.28, 1.78, 48.55], [-0.34, 6.17, 47.55], [0.1, 0.48, 47.23], [-8.03, 1.1, 46.85], [-4.54, 5.61, 46.88], [-8.02, 6.66, 45.6], [-0.33, 2.46, 45.44], [-2.82, 5.07, 44.28], [-7.24, 0.86, 44.04], [-10.79, 1.9, 42.91], [-7.3, 6.45, 42.9], [-4.99, 0.17, 42.36], [-1.51, 4.71, 42.34], [-5.04, 5.76, 41.22], [-9.47, 1.56, 40.97], [-0.83, 0.75, 39.87], [-2.2, 6.75, 39.61], [-7.78, 0.99, 38.49], [-4.29, 5.54, 38.47], [-0.96, 2.66, 37.94], [-11.75, 0.4, 37.92], [-2.03, 4.84, 36.8], [-6.46, 0.65, 36.55], [-8.01, 6.63, 35.45], [-0.21, 2.43, 35.19], [-4.76, 0.07, 34.07], [-1.28, 4.62, 34.05], [-10.18, 1.74, 33.52], [-6.7, 6.28, 33.5], [-0.06, 0.54, 32.38], [-1.41, 6.52, 32.14], [-5.16, 5.81, 31.15], [-9.47, 1.55, 30.8], [-0.74, 2.58, 29.52], [-11.51, 0.32, 29.63], [-7.25, 0.76, 29.2], [-4.04, 5.46, 28.06], [-7.32, 6.43, 27.96], [0.65, 2.23, 27.64]], "relaxed_positions_A": [[-8.16, 0.41, 7.23], [-6.12, 1.42, 7.37], [-8.16, 4.77, 8.3], [-8.16, 1.12, 9.34], [-6.12, 2.3, 9.6], [-6.12, 6.18, 10.98], [-6.12, 0.57, 11.28], [-8.16, 3.67, 12.28], [-6.12, 6.76, 13.25], [-6.12, 1.09, 13.6], [-6.12, 5.02, 14.84], [-8.16, 6.15, 15.2], [-8.16, 2.45, 16.17], [-6.12, 5.54, 17.14], [-8.16, 6.67, 17.5], [-6.12, 3.8, 18.73], [-8.16, 4.93, 19.09], [-8.16, 1.22, 20.06], [-6.11, 4.3, 21.03], [-8.15, 5.46, 21.38], [-6.11, 2.65, 22.79], [-8.13, 3.79, 23.03], [-8.13, 0.09, 23.89], [-6.08, 3.43, 24.99], [-8.11, 4.43, 25.27], [-4.08, 0.41, 7.23], [-2.04, 1.42, 7.37], [-4.08, 4.77, 8.3], [-4.08, 1.12, 9.34], [-2.04, 2.3, 9.6], [-2.04, 6.18, 10.98], [-2.04, 0.57, 11.28], [-4.08, 3.67, 12.28], [-2.04, 6.76, 13.25], [-2.04, 1.09, 13.6], [-2.04, 5.02, 14.84], [-4.08, 6.15, 15.2], [-4.08, 2.45, 16.17], [-2.04, 5.54, 17.14], [-4.08, 6.67, 17.5], [-2.04, 3.8, 18.73], [-4.08, 4.93, 19.09], [-4.08, 1.22, 20.06], [-2.03, 4.3, 21.04], [-4.07, 5.46, 21.37], [-2.04, 2.64, 22.77], [-4.06, 3.77, 22.97], [-4.03, 0.08, 23.97], [-2.05, 3.4, 24.98], [-4.06, 4.45, 25.2], [0.0, 0.41, 7.23], [-10.2, 1.42, 7.37], [0.0, 4.77, 8.3], [0.0, 1.12, 9.34], [-10.2, 2.3, 9.6], [-10.2, 6.18, 10.98], [-10.2, 0.57, 11.28], [0.0, 3.67, 12.28], [-10.2, 6.76, 13.25], [-10.2, 1.09, 13.6], [-10.2, 5.02, 14.84], [0.0, 6.15, 15.2], [0.0, 2.45, 16.17], [-10.2, 5.54, 17.14], [0.0, 6.67, 17.5], [-10.2, 3.8, 18.73], [0.0, 4.93, 19.09], [0.0, 1.22, 20.06], [-10.19, 4.3, 21.04], [0.01, 5.46, 21.37], [-10.17, 2.66, 22.8], [0.01, 3.77, 23.0], [0.04, 0.09, 23.94], [-10.18, 3.43, 24.98], [-0.01, 4.39, 25.2], [-6.95, 2.64, 48.74], [-9.28, 5.19, 48.52], [-1.38, 2.79, 47.52], [1.1, 3.9, 47.2], [-7.03, 4.51, 46.81], [-5.59, 2.23, 46.84], [-9.06, 3.27, 45.57], [0.67, 5.88, 45.41], [-3.86, 1.69, 44.24], [-6.25, 4.28, 44.01], [-9.79, 5.31, 42.88], [-8.34, 3.07, 42.86], [-3.99, 3.59, 42.33], [-2.55, 1.32, 42.31], [-6.09, 2.37, 41.19], [-8.47, 4.98, 40.93], [0.17, 4.16, 39.83], [-3.24, 3.36, 39.58], [-6.78, 4.4, 38.45], [-5.33, 2.15, 38.44], [0.04, 6.07, 37.9], [-10.75, 3.81, 37.89], [-3.08, 1.46, 36.77], [-5.46, 4.06, 36.51], [-9.05, 3.25, 35.41], [0.79, 5.85, 35.16], [-3.77, 3.49, 34.03], [-2.32, 1.24, 34.02], [-9.19, 5.16, 33.48], [-7.74, 2.9, 33.46], [0.93, 3.95, 32.33], [-2.45, 3.15, 32.1], [-5.9, 2.3, 30.94], [-8.49, 4.95, 30.78], [0.24, 5.95, 29.61], [-10.53, 3.72, 29.56], [-6.21, 4.34, 29.22], [-4.85, 1.98, 28.84], [-8.24, 3.01, 28.0], [1.54, 5.75, 27.62], [-5.93, 6.04, 48.74], [-10.3, 1.79, 48.52], [-0.36, 6.19, 47.52], [0.08, 0.5, 47.2], [-8.05, 1.12, 46.81], [-4.57, 5.63, 46.84], [-8.04, 6.67, 45.57], [-0.35, 2.48, 45.41], [-2.84, 5.09, 44.24], [-7.27, 0.88, 44.01], [-10.81, 1.91, 42.88], [-7.32, 6.46, 42.86], [-5.01, 0.19, 42.33], [-1.53, 4.72, 42.31], [-5.07, 5.77, 41.19], [-9.49, 1.58, 40.93], [-0.85, 0.76, 39.83], [-2.22, 6.76, 39.58], [-7.8, 1.0, 38.45], [-4.31, 5.55, 38.44], [-0.98, 2.67, 37.9], [-11.77, 0.41, 37.89], [-2.06, 4.86, 36.77], [-6.48, 0.67, 36.51], [-8.03, 6.65, 35.41], [-0.23, 2.45, 35.16], [-4.79, 0.09, 34.03], [-1.3, 4.64, 34.02], [-10.21, 1.76, 33.48], [-6.72, 6.3, 33.46], [-0.09, 0.56, 32.34], [-1.43, 6.55, 32.1], [-5.21, 5.82, 31.14], [-9.5, 1.56, 30.76], [-0.78, 2.57, 29.47], [-11.55, 0.33, 29.58], [-7.28, 0.79, 29.18], [-4.1, 5.48, 28.04], [-7.37, 6.43, 27.93], [0.64, 2.26, 27.58]], "largest_force_eV_per_A": 0.032}, "notes_on_the_results": {"warnings": ["The slab of Pr₂O₂Te carries a field, by which its levels are put 0.24 eV higher at the interface than in its middle. The values are less sure for that.", "The slab of HfSe₃ carries a field, by which its levels are put 0.16 eV higher at the interface than in its middle. The values are less sure for that.", "The joined cell has next to no gap in r²SCAN, so the offsets depend on how the states there are filled."]}, "run_times": ["structure search with the learned potential PET-MAD and D3 (155 atoms): 242 s on 16 vCPUs (AMD EPYC).", "r²SCAN+rVV10 potentials and edges of a bulk crystal in our DFT code, 2 runs (5 to 8 atoms): 6 s each on 16 vCPUs (AMD EPYC).", "HSE06 band edges of a bulk crystal in our DFT code (5 atoms): 37 s on 16 vCPUs (Intel Xeon).", "HSE06 band edges of a bulk crystal in our DFT code (8 atoms): 15 s on 16 vCPUs (AMD EPYC).", "r²SCAN+rVV10 relaxation of a slab in our DFT code, 5 runs (75 to 155 atoms): 153 to 3,662 s each on 16 vCPUs (Intel Xeon).", "r²SCAN+rVV10 single point of a slab in our DFT code, 5 runs (75 to 155 atoms): 40 to 1,349 s each on 16 vCPUs (AMD EPYC, Intel Xeon)."]}